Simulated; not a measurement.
{"series": "Competing phases: perovskite ATiO₃ with 2 K for A and 2 Nb for Ti in 8 formula units, with its cations in a quasi-random order, stress-free", "what_changes": "A", "about": "These values are gathered from the members' own records, and the series may have further members that aren't given here. A pair of members is compared in the methods that have both. The methods disagree on it if two put it in opposite orders, each by more than any stated margin, and it's otherwise too close to tell if one is within that margin. Signs are counted likewise. A percentage is null where the mean size is within the margin. Agreement between methods doesn't show that they're right.", "quantities": [{"quantity": "its energy over the compounds into which it could split, in meV per formula unit", "methods_and_checks": ["DFT in VASP at 0 K, in small ordered cells, from structures that the learned potential PET-MAD proposed. Each functional has its own relaxations, but for HSE06, which is on the r²SCAN+rVV10 structures. For such cells it has no check against measurements. A doped cell is one arrangement in one shape of cell, either of which can decide the sign of a change."], "members": [{"member": "Ba", "note": "As the cell repeats, its added K and Nb atoms form endless rows of sites under 4 Å apart.", "r²SCAN+rVV10": 40.9, "PBEsol": 32.7, "LDA": 39.0, "HSE06": 35.6}, {"member": "Ca", "note": "As the cell repeats, its added K and Nb atoms form endless rows of sites under 4 Å apart. ", "r²SCAN+rVV10": 112.2, "PBEsol": 105.8, "LDA": 117.5, "HSE06": 104.7}], "agreement": {"margin": 1.5, "all methods": {"on_each_member's_sign": {"agree": 2, "disagree": 0}, "on_each_pair's_order": {"agree": 1, "disagree": 0}}, "PBEsol against r²SCAN+rVV10": {"on_each_member's_sign": {"agree": 2, "disagree": 0}, "on_each_pair's_order": {"agree": 1, "disagree": 0}, "mean_difference": -7.3, "mean_absolute_difference_as_percent_of_the_mean_size": 9.5, "mean_absolute_difference_in_changes_between_members_as_percent_of_their_mean_size": 2.5}, "LDA against r²SCAN+rVV10": {"on_each_member's_sign": {"agree": 2, "disagree": 0}, "on_each_pair's_order": {"agree": 1, "disagree": 0}, "mean_difference": 1.7, "mean_absolute_difference_as_percent_of_the_mean_size": 4.7, "mean_absolute_difference_in_changes_between_members_as_percent_of_their_mean_size": 10.1}, "HSE06 against r²SCAN+rVV10": {"on_each_member's_sign": {"agree": 2, "disagree": 0}, "on_each_pair's_order": {"agree": 1, "disagree": 0}, "mean_difference": -6.4, "mean_absolute_difference_as_percent_of_the_mean_size": 8.4, "mean_absolute_difference_in_changes_between_members_as_percent_of_their_mean_size": 3.1}}}]}